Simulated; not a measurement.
{"formula": "Zn2(OH)3Cl", "space_group": "Pnma", "property": "effective masses", "method": {"name": "r²SCAN without spin–orbit coupling or phonons, as the bare bands' conductivity masses, averaged over each edge's carriers at 300 K", "program": "The DFT code and BoltzTraP2 26.3.1", "known_error": "In our tests against HSE06 with spin–orbit coupling, r²SCAN's mean masses were 8% off for the electrons of 12 semiconductors and 13% off for the holes of nine, which were mostly too light."}, "notes": ["A carrier's mass is the harmonic mean over directions.", "The distance to the next band is the least at one k-point, among the states within 0.1 eV of the edge.", "The remaining notes are on the crystal's structure and ground state.", "The gap in r²SCAN is typically 20 to 30% too narrow, by our tests."], "values": {"electron_mass_mₑ": 0.37, "electron_masses_by_direction_mₑ": {"along c": 0.36, "along a": 0.37, "along b": 0.38}, "electron_density_of_states_mass_mₑ": 0.37, "effective_density_of_conduction_states_at_300_K_per_cm3": 5.5e+18, "conduction_bottom_at": "Γ", "distance_to_the_next_conduction_band_eV": 2.08, "hole_mass_mₑ": 2.9, "hole_masses_by_direction_mₑ": {"along b": 1.6, "along c": 3.3, "along a": 7.9}, "hole_density_of_states_mass_mₑ": 3.0, "effective_density_of_valence_states_at_300_K_per_cm3": 1.3e+20, "valence_top_at": "Γ", "distance_to_the_next_valence_band_eV": 0.03}, "structure": {"cell": {"a": 6.221, "b": 6.891, "c": 9.203}, "sites": [["Zn", "4a", 0, 0, 0], ["Zn", "4c", 0.2034, 0.25, 0.2442], ["O", "4c", 0.1786, 0.25, 0.0175], ["O", "8d", 0.0516, 0.5565, 0.7844], ["H", "4c", 0.3183, 0.25, 0.9715], ["H", "8d", 0.0658, 0.0546, 0.7211], ["Cl", "4c", 0.1846, 0.25, 0.5398]], "relaxed_in": "r²SCAN", "starting_structure": "a guess, made by putting other elements into another crystal's structure, and relaxing or resizing it with learned potentials"}, "ground_state": {"method": "r²SCAN", "program": "dft", "energy_above_hull_meV_per_atom": 0, "magnetic_order": "none"}, "run_times": {"this_property": ["r²SCAN single point with band energies, 6 runs (36 atoms, 24 k-points): from 12 s (bands at 36 k-points) to 82 s (bands at 320 k-points) on 16 vCPUs (Intel Xeon), summing to 3.9 min.", "BoltzTraP2, band interpolation and Boltzmann transport (36 atoms, 5 bands, 358 irreducible k-points): 16 s on 4 vCPUs (AMD EPYC).", "Together these used 63 vCPU-minutes."]}}